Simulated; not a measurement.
{"subject": "Diffusion of N along the Σ17 (410)[001] symmetric tilt boundary of Cu (fcc)", "series": ["Solutes and the host's own atoms diffusing along the Σ17 (410)[001] symmetric tilt boundary of Cu (fcc), in which the moving element changes", "Diffusion of N along grain boundaries of Cu (fcc), in which the boundary changes", "Diffusion of N along the Σ17 (410)[001] symmetric tilt boundary of metals, in which the host changes"], "method": "Plane-wave PAW r²SCAN, at a cutoff of 510 eV, with no spin–orbit coupling, zero-point energy, tunnelling or entropy. The periodic cell has 162 sites and one defect, 9.1 Å from its images. Its size is fixed, as are the atoms at its second boundary, 12.0 Å away. The perfect crystal's cell has 108 sites, and meshes that are about as dense. A learned potential proposed the defect's forms and the hops between them, some of several atoms at once, within about 4.5 Å of the boundary. An optimiser of ours then relaxed on r²SCAN's forces the forms that might be lowest, and the forms and saddles of the lowest routes, aiming at 0.03 eV/Å, on 4 k-points and with a Gaussian smearing of 0.25 eV. Those runs had no spin. Hops in which atoms pass from site to site in a ring round the cell were left out. Each relaxed hop was traced from end to end, in steps that move no atom by more than about 1 Å, so a short one may have no points but its ends and its top. No frequencies were calculated. Each energy is a single point on 32 k-points, with a search for lower electronic states, extrapolated from a smearing of 0.15 eV. There the program solves a few k-points and interpolates to the rest, and the search's trials take a coarser mesh. The other methods are such single points on r²SCAN's deciding structures, on 32 k-points, scaled to their own volume of Cu: PBEsol (480 eV, lengths × 0.9964) and RPBE (480 eV, lengths × 1.0269). Lengths, charges and moments are r²SCAN's. A route is a chain of hops that carries N on without end, at least partly along the named direction, and its migration barrier is its highest point over that defect's lowest form. Each activation energy counts from the lowest state in its own cell, so where the boundary binds the mover it can have a higher one than the crystal and still carry more. An activation energy adds the cost of forming that defect from the lowest state of N in the same cell, with the host's atoms taken from or given to the perfect crystal. N was made to travel only as an interstitial.", "known_errors": "In random cases without a gap, a second search, twice as hard and on another potential, changed the easiest direction's value by 0.03 eV on average (2% of the mean value), and by over 0.1 eV in 4 of 32, and the other direction's by 0.02 eV on average (1% of the mean value), and by over 0.1 eV in 3 of 32. In tests, mostly of metals' grain boundaries, a new search in a cell of about twice the area changed the easiest direction's value by 0.15 eV on average (8% of the mean value), and by over 0.1 eV in 7 of 12, and the other direction's by 0.13 eV on average (6% of the mean value), and by over 0.1 eV in 3 of 11. One ordered boundary or interface at 0 K isn't a real one, which is more disordered and has many routes.", "lab_check": "This sort missed its lab check, of activation energies in metals. Differences between guests in one metal were off by 0.41 eV, or 148% of their measured size. Differences between metals' self-diffusion were off by 0.50 eV, or 54% of their measured size. Most guests' measurements are of the triple product, which includes segregation, and were compared with the route's top over the guest in the perfect crystal. The median of three of our higher-energy boundaries stood for a polycrystal. Each was taken in its easiest direction, though a real polycrystal needs the harder ones too.", "clean_boundary": {"method": "r²SCAN", "crystal": "fcc", "sigma": 17, "disorientation_deg": 28.07, "energy_J_m2": 0.984, "excess_volume_A": 0.25, "work_of_separation_J_m2": 2.79, "roomiest_hole_radius_A": 2.03, "roomiest_hole_radius_in_the_bulk_A": 1.79, "repeat_in_coincidence_cells": 1, "found_by": "A search of 1,750 trials on interatomic potentials, ranked by the learned PET-MAD, varied the grains' slide, the boundary's number of atoms and its repeat, at the crystal's composition. r²SCAN relaxed the lowest candidates, and this is the lowest of those that ended soundly, or the simplest that ties with it."}, "in_the_perfect_crystal": [{"defect": "N on a site", "searched": {"PET-MAD": {"starts": 5, "forms": 1}, "r²SCAN": {"forms": 1}}, "forms": [{"form": "A", "N": {"neighbours_A": {"Cu": [1.88, 1.89, 1.89, 1.89, 1.98]}, "next_atom_beyond_those_A": 3.03, "Voronoi_volume_A3": 9.6, "from_the_nearest_Cu_site_A": 1.63, "Bader_charge_e": -1.16}, "over_the_lowest_form_eV": {"r²SCAN": 0.0}}], "lowest_form_over_the_lowest_state_of_N_here_eV": {"r²SCAN": 0.8, "PBEsol": 0.87, "RPBE": 0.69}}, {"defect": "N as an interstitial", "searched": {"PET-MAD": {"starts": 23, "forms": 2, "paths": 8}, "r²SCAN": {"forms": 2, "paths": 1, "further_tops_looked_at": 3}}, "forms": [{"form": "A", "N": {"neighbours_A": {"Cu": [1.91, 1.91, 1.91, 1.91, 1.91, 1.92]}, "next_atom_beyond_those_A": 3.14, "Voronoi_volume_A3": 7.0, "Bader_charge_e": -1.26}, "over_the_lowest_form_eV": {"r²SCAN": 0.0}}, {"form": "B", "N": {"neighbours_A": {"Cu": [1.81, 1.81, 1.81, 1.82]}, "next_atom_beyond_those_A": 2.98, "Voronoi_volume_A3": 8.7, "Bader_charge_e": -1.09}, "over_the_lowest_form_eV": {"r²SCAN": 1.08}}], "lowest_form_over_the_lowest_state_of_N_here_eV": {"r²SCAN": 0.0, "PBEsol": 0.0, "RPBE": 0.0}, "main_hops": [{"hop": 1, "between_forms": ["A", "B"], "atoms_that_move_A": [["N", 1.55]], "N_at_the_top": {"neighbours_A": {"Cu": [1.81, 1.81, 1.81, 1.82]}, "next_atom_beyond_those_A": 2.98, "Voronoi_volume_A3": 8.7, "Bader_charge_e": -1.09}, "top": "Its higher end, as no barrier was found between the two.", "top_over_its_two_ends_eV": {"r²SCAN": [1.08, 0.0]}, "top_over_the_lowest_form_eV": {"r²SCAN": 1.08}}], "lowest_route_in_any_direction": {"hops_in_a_repeat": 2, "repeat_A": 2.53, "highest_hop": 1, "migration_barrier_eV": {"r²SCAN": 1.08, "PBEsol": 1.08, "RPBE": 0.86}}}], "at_the_boundary": [{"defect": "N on a site", "searched": {"PET-MAD": {"starts": 28, "forms": 12}, "r²SCAN": {"forms": 2}}, "forms": [{"form": "A", "N": {"height_A": 0.0, "neighbours_A": {"Cu": [1.95, 1.95, 2.08, 2.08, 2.09, 2.09]}, "next_atom_beyond_those_A": 2.85, "Voronoi_volume_A3": 9.0, "from_the_nearest_Cu_site_A": 0.69, "Bader_charge_e": -1.15}, "over_the_lowest_form_eV": {"r²SCAN": 0.0}}], "lowest_form_over_the_lowest_state_of_N_here_eV": {"r²SCAN": 0.82, "PBEsol": 0.77, "RPBE": 0.71}}, {"defect": "N as an interstitial", "searched": {"PET-MAD": {"starts": 81, "forms": 17, "paths": 106}, "r²SCAN": {"forms": 7, "paths": 7, "further_tops_looked_at": 8}}, "forms": [{"form": "A", "N": {"height_A": 0.21, "neighbours_A": {"Cu": [1.92, 1.97, 1.98, 1.99, 2.01, 2.1]}, "next_atom_beyond_those_A": 2.6, "Voronoi_volume_A3": 8.0, "Bader_charge_e": -1.26}, "over_the_lowest_form_eV": {"r²SCAN": 0.0}}, {"form": "B", "N": {"height_A": 1.51, "neighbours_A": {"Cu": [1.93, 1.96, 1.99, 2.0, 2.03]}, "next_atom_beyond_those_A": 2.53, "Voronoi_volume_A3": 8.6, "Bader_charge_e": -1.18}, "over_the_lowest_form_eV": {"r²SCAN": 0.47}}, {"form": "C", "N": {"height_A": 1.13, "neighbours_A": {"Cu": [1.87, 1.88, 2.03, 2.09, 2.1, 2.15]}, "next_atom_beyond_those_A": 2.91, "Voronoi_volume_A3": 8.6, "Bader_charge_e": -1.19}, "over_the_lowest_form_eV": {"r²SCAN": 0.56}}, {"form": "D", "N": {"height_A": 0.88, "neighbours_A": {"Cu": [1.92, 1.92, 1.92, 1.95, 2.01]}, "next_atom_beyond_those_A": 2.77, "Voronoi_volume_A3": 8.9, "Bader_charge_e": -1.15}, "over_the_lowest_form_eV": {"r²SCAN": 0.69}}, {"form": "E", "N": {"height_A": 1.68, "neighbours_A": {"Cu": [1.92, 1.92, 1.93, 1.93, 1.94, 2.0]}, "next_atom_beyond_those_A": 2.83, "Voronoi_volume_A3": 7.3, "Bader_charge_e": -1.26}, "over_the_lowest_form_eV": {"r²SCAN": 0.77}}, {"form": "F", "N": {"height_A": 1.47, "neighbours_A": {"Cu": [1.87, 1.91, 1.93, 1.99, 2.0]}, "next_atom_beyond_those_A": 2.54, "Voronoi_volume_A3": 8.4, "Bader_charge_e": -1.18}, "host_atoms_well_off_their_sites": 1, "over_the_lowest_form_eV": {"r²SCAN": 1.12}}, {"form": "G", "N": {"height_A": 1.58, "neighbours_A": {"Cu": [1.85, 1.87, 1.9, 1.9, 1.92, 2.0]}, "next_atom_beyond_those_A": 3.07, "Voronoi_volume_A3": 7.0, "Bader_charge_e": -1.26}, "over_the_lowest_form_eV": {"r²SCAN": 1.21}}], "lowest_form_over_the_lowest_state_of_N_here_eV": {"r²SCAN": 0.0, "PBEsol": 0.0, "RPBE": 0.0}, "main_hops": [{"hop": 1, "between_forms": ["A", "B"], "atoms_that_move_A": [["N", 2.22]], "N_at_the_top": {"height_A": 0.84, "neighbours_A": {"Cu": [1.87, 1.87, 1.94, 1.94]}, "next_atom_beyond_those_A": 2.38, "Voronoi_volume_A3": 9.0, "Bader_charge_e": -1.16}, "top_over_its_two_ends_eV": {"r²SCAN": [0.61, 0.14]}, "top_over_the_lowest_form_eV": {"r²SCAN": 0.61}}, {"hop": 2, "between_forms": ["F", "G"], "atoms_that_move_A": [["N", 0.8]], "N_at_the_top": {"height_A": 1.5, "neighbours_A": {"Cu": [1.85, 1.88, 1.9, 1.91, 1.91, 2.17]}, "next_atom_beyond_those_A": 2.94, "Voronoi_volume_A3": 7.3, "Bader_charge_e": -1.24}, "top_over_its_two_ends_eV": {"r²SCAN": [0.08, 0.0]}, "top_over_the_lowest_form_eV": {"r²SCAN": 1.2}}, {"hop": 3, "between_forms": ["F", "D"], "atoms_that_move_A": [["N", 2.19], ["Cu", 0.87]], "N_at_the_top": {"height_A": 1.57, "neighbours_A": {"Cu": [1.86, 1.88, 1.91, 1.97, 2.0]}, "next_atom_beyond_those_A": 2.51, "Voronoi_volume_A3": 8.7, "Bader_charge_e": -1.16}, "top_over_its_two_ends_eV": {"r²SCAN": [0.14, 0.57]}, "top_over_the_lowest_form_eV": {"r²SCAN": 1.26}}, {"hop": 4, "between_forms": ["G", "E"], "atoms_that_move_A": [["N", 2.5]], "N_at_the_top": {"height_A": 1.95, "neighbours_A": {"Cu": [1.91, 1.91, 1.92, 1.96, 1.99]}, "next_atom_beyond_those_A": 2.6, "Voronoi_volume_A3": 8.5, "Bader_charge_e": -1.14}, "top_over_its_two_ends_eV": {"r²SCAN": [0.21, 0.65]}, "top_over_the_lowest_form_eV": {"r²SCAN": 1.42}}, {"hop": 5, "between_forms": ["C", "E"], "atoms_that_move_A": [["N", 2.35]], "N_at_the_top": {"height_A": 0.95, "neighbours_A": {"Cu": [1.82, 1.82, 1.96, 2.01, 2.15]}, "next_atom_beyond_those_A": 2.39, "Voronoi_volume_A3": 8.3, "Bader_charge_e": -1.18}, "top_over_its_two_ends_eV": {"r²SCAN": [0.93, 0.72]}, "top_over_the_lowest_form_eV": {"r²SCAN": 1.49}}], "lowest_route_along_[001]": {"hops_in_a_repeat": 2, "repeat_A": {"[001]": 3.58, "[1-40]": 0.0}, "highest_hop": 1, "migration_barrier_eV": {"r²SCAN": 0.61, "PBEsol": 0.59, "RPBE": 0.48}}, "lowest_route_along_[1-40]": {"hops_in_a_repeat": 6, "repeat_A": {"[001]": 5.36, "[1-40]": 7.37}, "highest_hop": 5, "migration_barrier_eV": {"r²SCAN": 1.49, "PBEsol": 1.47, "RPBE": 1.24}}}], "result": {"in the perfect crystal": {"carried_in_r²SCAN_by": "N as an interstitial", "activation_energy_eV": {"r²SCAN": 1.08, "PBEsol": 1.08, "RPBE": 0.86}}, "along [001]": {"carried_in_r²SCAN_by": "N as an interstitial", "activation_energy_eV": {"r²SCAN": 0.61, "PBEsol": 0.59, "RPBE": 0.48}}, "along [1-40]": {"carried_in_r²SCAN_by": "N as an interstitial", "activation_energy_eV": {"r²SCAN": 1.49, "PBEsol": 1.47, "RPBE": 1.24}}, "segregation_energy_eV_negative_if_bound": {"r²SCAN": -1.07, "PBEsol": -1.02, "RPBE": -0.84}, "easiest_top_over_the_lowest_state_in_the_perfect_crystal_eV": {"r²SCAN": -0.46, "PBEsol": -0.43, "RPBE": -0.36}, "easiest_direction_less_the_perfect_crystal_eV": {"r²SCAN": -0.47, "PBEsol": -0.49, "RPBE": -0.38}, "agreement": "The methods agree on the sign. In r²SCAN, PBEsol and RPBE the activation energy is lower along the boundary. They span 0.11 eV, or 22% of the largest.", "with_the_segregation_energy_counted": {"about": "That difference plus the segregation energy is the change in the activation energy of the flux of N, while it's dilute and in equilibrium with the perfect crystal. A strongly bound one soon fills its sites, and then gains less.", "easiest_direction_less_the_perfect_crystal_eV": {"r²SCAN": -1.54, "PBEsol": -1.51, "RPBE": -1.22}, "agreement": "The methods agree on the sign. In r²SCAN, PBEsol and RPBE that flux has a lower activation energy along the boundary. They span 0.32 eV, or 21% of the largest."}, "log10_rates": {"about": "The common logarithm of (kT/h) exp(−E/kT), per second, with that activation energy as E. The prefactor is assumed, and entropies and correlation are left out, so it may be off by a few powers of ten.", "at_100_C": {"easiest direction": {"r²SCAN": 4.7, "PBEsol": 4.9, "RPBE": 6.4, "spread": 1.7}, "perfect crystal": {"r²SCAN": -1.7, "PBEsol": -1.7, "RPBE": 1.3, "spread": 3.0}}, "at_400_C": {"easiest direction": {"r²SCAN": 8.6, "PBEsol": 8.7, "RPBE": 9.6, "spread": 1.0}, "perfect crystal": {"r²SCAN": 5.1, "PBEsol": 5.1, "RPBE": 6.7, "spread": 1.6}}}}, "structures": {"of": "N as an interstitial, at the boundary, relaxed in r²SCAN", "cell_A": [[5.3635, -7.3714, 0.0], [5.3635, 7.3714, 0.0], [0.0, 0.0, 23.923]], "boundary_at_z_A": 11.96, "symbols": "Cu Cu Cu Cu Cu Cu Cu Cu Cu Cu Cu Cu Cu Cu Cu Cu Cu Cu Cu Cu Cu Cu Cu Cu Cu Cu Cu Cu Cu Cu Cu Cu Cu Cu Cu Cu Cu Cu Cu Cu Cu Cu Cu Cu Cu Cu Cu Cu Cu Cu Cu Cu Cu Cu Cu Cu Cu Cu Cu Cu Cu Cu Cu Cu Cu Cu Cu Cu Cu Cu Cu Cu Cu Cu Cu Cu Cu Cu Cu Cu Cu Cu Cu Cu Cu Cu Cu Cu Cu Cu Cu Cu Cu Cu Cu Cu Cu Cu Cu Cu Cu Cu Cu Cu Cu Cu Cu Cu Cu Cu Cu Cu Cu Cu Cu Cu Cu Cu Cu Cu Cu Cu Cu Cu Cu Cu Cu Cu Cu Cu Cu Cu Cu Cu Cu Cu Cu Cu Cu Cu Cu Cu Cu Cu Cu Cu Cu Cu Cu Cu Cu Cu Cu Cu Cu Cu Cu Cu Cu Cu Cu Cu N", "lowest_form_A": [[1.79, 3.15, 0.0], [0.0, 5.0, 0.0], [1.79, 6.81, 0.0], [0.0, 1.58, 1.15], [0.0, 7.17, 1.53], [1.79, 5.32, 1.85], [1.79, 5.32, 22.07], [0.0, 7.17, 22.39], [0.0, 1.58, 22.77], [5.36, 3.15, 0.0], [3.58, 5.0, 0.0], [5.36, 6.81, 0.0], [3.58, 1.58, 1.15], [3.58, 7.17, 1.53], [5.36, 5.32, 1.85], [5.36, 5.32, 22.07], [3.58, 7.17, 22.39], [3.58, 1.58, 22.77], [8.94, 3.15, 0.0], [7.15, 5.0, 0.0], [8.94, 6.81, 0.0], [7.15, 1.58, 1.15], [7.15, 7.17, 1.53], [8.94, 5.32, 1.85], [8.94, 5.32, 22.07], [7.15, 7.17, 22.39], [7.15, 1.58, 22.77], [0.0, 3.71, 2.19], [1.79, 2.0, 2.73], [0.0, 0.19, 3.2], [0.0, 5.81, 3.6], [1.79, 4.11, 4.01], [0.0, 2.4, 4.43], [1.79, 0.64, 4.88], [1.79, 6.26, 5.34], [0.0, 4.53, 5.76], [1.8, 2.81, 6.17], [0.01, 1.08, 6.59], [0.0, 6.7, 7.05], [1.79, 4.95, 7.49], [0.02, 3.23, 7.91], [1.8, 1.52, 8.33], [1.79, 7.16, 8.74], [0.03, 5.34, 9.21], [1.83, 3.64, 9.75], [0.03, 2.01, 10.07], [1.8, 0.17, 10.42], [1.86, 5.79, 10.8], [0.16, 4.17, 11.75], [1.83, 2.34, 11.95], [0.02, 0.55, 11.95], [1.77, 5.79, 13.12], [1.79, 0.24, 13.52], [0.02, 2.02, 13.83], [1.79, 3.66, 14.16], [0.02, 5.4, 14.77], [1.8, 7.18, 15.18], [1.78, 1.56, 15.6], [0.0, 3.26, 15.99], [1.81, 4.97, 16.41], [0.02, 6.74, 16.89], [-0.0, 1.1, 17.33], [1.79, 2.83, 17.76], [0.0, 4.55, 18.15], [1.8, 6.28, 18.58], [1.79, 0.66, 19.05], [-0.0, 2.41, 19.5], [1.79, 4.12, 19.91], [0.0, 5.82, 20.31], [0.0, 0.2, 20.72], [1.79, 2.01, 21.2], [-0.0, 3.71, 21.73], [3.58, 3.71, 2.19], [5.36, 2.0, 2.73], [3.58, 0.18, 3.2], [3.58, 5.82, 3.6], [5.36, 4.11, 4.01], [3.58, 2.39, 4.43], [5.36, 0.64, 4.88], [5.37, 6.26, 5.34], [3.58, 4.53, 5.76], [5.36, 2.81, 6.17], [3.58, 1.07, 6.6], [3.58, 6.71, 7.04], [5.37, 4.95, 7.5], [3.58, 3.23, 7.92], [5.36, 1.52, 8.33], [5.37, 7.16, 8.74], [3.58, 5.37, 9.16], [5.33, 3.64, 9.75], [3.58, 2.0, 10.08], [5.37, 0.17, 10.42], [5.31, 5.79, 10.8], [3.58, 4.22, 12.04], [5.34, 2.34, 11.96], [3.58, 0.56, 11.96], [5.4, 5.79, 13.11], [5.37, 0.23, 13.52], [3.58, 2.04, 13.82], [5.38, 3.66, 14.17], [3.58, 5.36, 14.68], [5.36, 7.18, 15.17], [5.38, 1.56, 15.6], [3.58, 3.25, 15.99], [5.36, 4.96, 16.41], [3.58, 6.72, 16.86], [3.58, 1.12, 17.34], [5.37, 2.83, 17.76], [3.58, 4.54, 18.15], [5.36, 6.28, 18.58], [5.37, 0.66, 19.05], [3.58, 2.41, 19.5], [5.37, 4.12, 19.91], [3.58, 5.82, 20.32], [3.58, 0.2, 20.72], [5.37, 2.01, 21.2], [3.58, 3.71, 21.74], [7.15, 3.71, 2.19], [8.94, 2.0, 2.73], [7.15, 0.19, 3.2], [7.15, 5.81, 3.6], [8.94, 4.11, 4.01], [7.15, 2.4, 4.43], [8.94, 0.64, 4.88], [8.94, 6.26, 5.34], [7.15, 4.53, 5.76], [8.94, 2.81, 6.17], [7.15, 1.08, 6.59], [7.16, 6.7, 7.05], [8.94, 4.95, 7.51], [7.14, 3.23, 7.91], [8.94, 1.53, 8.32], [8.94, 7.13, 8.76], [7.13, 5.34, 9.21], [8.94, 3.62, 9.65], [7.13, 2.01, 10.07], [8.95, 0.22, 10.42], [8.95, 5.76, 10.81], [7.02, 4.16, 11.71], [8.95, 2.32, 11.94], [7.15, 0.56, 11.96], [8.94, 5.89, 13.21], [8.95, 0.2, 13.47], [7.15, 2.01, 13.84], [8.95, 3.67, 14.18], [7.14, 5.4, 14.77], [8.94, 7.22, 15.21], [8.95, 1.56, 15.57], [7.16, 3.26, 15.99], [8.95, 4.98, 16.41], [7.14, 6.74, 16.89], [7.17, 1.1, 17.33], [8.94, 2.83, 17.75], [7.15, 4.55, 18.15], [8.94, 6.28, 18.58], [8.94, 0.66, 19.04], [7.16, 2.41, 19.5], [8.94, 4.13, 19.9], [7.15, 5.82, 20.31], [7.15, 0.19, 20.72], [8.94, 2.01, 21.2], [7.15, 3.71, 21.73], [3.58, -3.1, 12.17]], "top_of_the_easiest_route_A": [[1.79, 3.15, 0.0], [0.0, 5.0, 0.0], [1.79, 6.81, 0.0], [0.0, 1.58, 1.15], [0.0, 7.17, 1.53], [1.79, 5.32, 1.85], [1.79, 5.32, 22.07], [0.0, 7.17, 22.39], [0.0, 1.58, 22.77], [5.36, 3.15, 0.0], [3.58, 5.0, 0.0], [5.36, 6.81, 0.0], [3.58, 1.58, 1.15], [3.58, 7.17, 1.53], [5.36, 5.32, 1.85], [5.36, 5.32, 22.07], [3.58, 7.17, 22.39], [3.58, 1.58, 22.77], [8.94, 3.15, 0.0], [7.15, 5.0, 0.0], [8.94, 6.81, 0.0], [7.15, 1.58, 1.15], [7.15, 7.17, 1.53], [8.94, 5.32, 1.85], [8.94, 5.32, 22.07], [7.15, 7.17, 22.39], [7.15, 1.58, 22.77], [0.0, 3.71, 2.18], [1.79, 2.01, 2.72], [0.01, 0.19, 3.19], [0.01, 5.82, 3.6], [1.8, 4.12, 4.01], [0.01, 2.41, 4.42], [1.8, 0.65, 4.88], [1.8, 6.28, 5.33], [0.02, 4.54, 5.76], [1.81, 2.82, 6.16], [0.03, 1.1, 6.58], [0.02, 6.72, 7.04], [1.82, 4.97, 7.48], [0.04, 3.25, 7.91], [1.83, 1.54, 8.33], [1.82, 7.2, 8.71], [0.07, 5.36, 9.2], [1.89, 3.67, 9.72], [0.06, 2.04, 10.07], [1.8, 0.18, 10.43], [1.95, 5.84, 10.76], [0.28, 4.24, 11.55], [1.87, 2.33, 11.96], [0.01, 0.59, 11.96], [1.82, 5.77, 13.09], [1.79, 0.21, 13.49], [-0.0, 2.11, 13.82], [1.88, 3.64, 14.18], [0.01, 5.32, 14.71], [1.78, 7.12, 15.17], [1.79, 1.55, 15.58], [0.02, 3.22, 16.04], [1.8, 4.94, 16.4], [-0.0, 6.69, 16.86], [0.0, 1.08, 17.34], [1.8, 2.8, 17.76], [0.01, 4.53, 18.17], [1.79, 6.26, 18.58], [1.79, 0.64, 19.05], [-0.0, 2.4, 19.5], [1.79, 4.11, 19.91], [0.0, 5.81, 20.32], [-0.0, 0.19, 20.73], [1.78, 2.0, 21.2], [-0.0, 3.71, 21.73], [3.58, 3.71, 2.19], [5.36, 2.01, 2.72], [3.58, 0.19, 3.2], [3.58, 5.82, 3.6], [5.37, 4.12, 4.01], [3.58, 2.4, 4.42], [5.37, 0.65, 4.87], [5.38, 6.28, 5.33], [3.6, 4.55, 5.75], [5.37, 2.82, 6.16], [3.6, 1.09, 6.59], [3.6, 6.74, 7.01], [5.39, 4.97, 7.48], [3.61, 3.24, 7.92], [5.38, 1.54, 8.33], [5.39, 7.2, 8.72], [3.62, 5.41, 9.12], [5.33, 3.66, 9.76], [3.61, 1.98, 10.1], [5.4, 0.17, 10.42], [5.3, 5.84, 10.78], [3.62, 4.19, 12.01], [5.36, 2.32, 11.96], [3.6, 0.5, 11.96], [5.41, 5.79, 13.1], [5.38, 0.14, 13.48], [3.62, 2.0, 13.82], [5.38, 3.65, 14.17], [3.61, 5.37, 14.7], [5.36, 7.19, 15.17], [5.35, 1.51, 15.59], [3.6, 3.23, 16.0], [5.34, 4.97, 16.44], [3.57, 6.7, 16.88], [3.57, 1.07, 17.32], [5.34, 2.8, 17.77], [3.57, 4.53, 18.16], [5.35, 6.27, 18.6], [5.36, 0.63, 19.04], [3.57, 2.39, 19.51], [5.35, 4.11, 19.91], [3.57, 5.82, 20.32], [3.58, 0.19, 20.73], [5.36, 2.0, 21.19], [3.58, 3.71, 21.74], [7.16, 3.71, 2.18], [8.94, 2.01, 2.72], [7.16, 0.19, 3.19], [7.16, 5.82, 3.6], [8.95, 4.12, 4.01], [7.16, 2.41, 4.42], [8.95, 0.66, 4.87], [8.95, 6.27, 5.34], [7.17, 4.54, 5.76], [8.95, 2.83, 6.16], [7.16, 1.1, 6.58], [7.17, 6.71, 7.05], [8.96, 4.97, 7.51], [7.15, 3.25, 7.91], [8.96, 1.56, 8.3], [8.96, 7.16, 8.74], [7.14, 5.35, 9.22], [8.96, 3.64, 9.67], [7.14, 2.05, 10.09], [8.97, 0.29, 10.4], [8.96, 5.78, 10.75], [7.0, 4.23, 11.67], [8.89, 2.42, 11.93], [7.18, 0.56, 11.95], [8.84, 5.71, 13.1], [8.96, 0.2, 13.49], [7.11, 1.96, 13.87], [8.8, 3.61, 14.43], [7.11, 5.4, 14.79], [8.94, 7.14, 15.16], [8.92, 1.5, 15.63], [7.09, 3.22, 16.06], [8.93, 4.97, 16.47], [7.14, 6.73, 16.9], [7.13, 1.06, 17.33], [8.93, 2.81, 17.76], [7.13, 4.54, 18.18], [8.94, 6.27, 18.6], [8.93, 0.64, 19.04], [7.15, 2.39, 19.49], [8.93, 4.11, 19.91], [7.14, 5.82, 20.32], [7.15, 0.19, 20.72], [8.94, 2.0, 21.2], [7.15, 3.71, 21.73], [4.28, -3.4, 12.8]]}, "run_times": ["search for forms and paths on the learned potential PET-MAD, 11 runs (108 to 163 atoms): 2 to 440 s each on 8 vCPUs (AMD EPYC, Intel Xeon).", "search for forms and paths on the learned potential PET-MAD (163 atoms): 3,528 s on 16 vCPUs (AMD EPYC).", "force constants on the learned potential PET-MAD, from which DFT's optimiser starts, 7 runs (162 to 163 atoms): 69 to 182 s each on 8 vCPUs (AMD EPYC, Intel Xeon).", "r²SCAN relaxations of forms, paths and saddles in the DFT code, 9 runs (162 to 163 atoms): 14 to 73 s each on one H100.", "r²SCAN single point, with a search for lower electronic states, in the DFT code, 17 runs (108 to 163 atoms): 39 to 71 s each on one H100.", "PBEsol stresses of the perfect crystal, for its lattice, in the DFT code (1 atoms): 4 s on 16 vCPUs (AMD EPYC).", "PBEsol single point, with a search for lower electronic states, in the DFT code, 9 runs (108 to 163 atoms): 23 to 34 s each on one H100.", "RPBE stresses of the perfect crystal, for its lattice, in the DFT code (1 atoms): 5 s on 16 vCPUs (AMD EPYC).", "RPBE single point, with a search for lower electronic states, in the DFT code, 9 runs (108 to 163 atoms): 25 to 35 s each on one H100.", "r²SCAN single point, with a search for lower electronic states, in the DFT code (162 atoms): 69 s on one H200.", "r²SCAN relaxations of forms, paths and saddles in the DFT code, 5 runs (108 to 109 atoms): 190 to 2,265 s each on 8 vCPUs (AMD EPYC 9755).", "r²SCAN single point, with a search for lower electronic states, in the DFT code (108 atoms): 481 s on 16 vCPUs (AMD EPYC)."]}